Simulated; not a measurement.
{"film": "amorphous In–Ga oxide (In:Ga = 3:1)", "defect": "one added O", "series": "Added O atoms in amorphous In–Ga oxide (In:Ga = 3:1), from site to site", "method": "Plane-wave PAW DFT in our DFT code, at the one k-point (¼, ¼, ¼) and at the film's own fixed lattice. r²SCAN found the structures, with the middle of a smooth cutoff at 330 eV in the searches and then at 540 eV. HSE06, DD-PBE0 and HISS are single points at those structures, at 510 eV. DD-PBE0 has 1/ε∞ = 0.255 of exact exchange, by the film's calculated ε∞, and HISS is a double range-separated hybrid. An even number of electrons was relaxed without spin, and then tested for a lower magnetic state in r²SCAN, but in the hybrids only at a peroxide's saddles with a narrow gap. \"HSE06, relaxed\" is no single point, but has each structure converged again in HSE06. At each charge DFT relaxed starting structures about the site. Where a first round of those gave a form of the wanted sort, with an even number of electrons, a learned potential proposed more. The lowest form of that sort was taken, which needn't be the lowest in the cell. Where hops were searched, it then settled, step by step, into any lower minimum that it reaches with its charge kept, either over less than 0.2 eV or, if that minimum is no hop away, by a way no higher than its lowest hop. The film wasn't annealed about it. At −2 the added O is an oxide ion like the rest, and is taken to be the one that is left over when all O are matched to the perfect film's sites by the least movement. At 0 two O are bonded, as a peroxide. The first starts lay within about 3.5 Å of the chosen O, and were followed wherever they relaxed to. The charge −1, which has one hole within 4.2 Å of the added O, was searched from their forms. A single hole counts as trapped if two atoms have at least 0.45 of its spin in r²SCAN, by Hirshfeld's moments. r²SCAN tends to spread a hole, and to distort the film too little about it. It may find none where a hybrid would, and the hybrids' single points may bind one too weakly. That, or a missed form, would make the correlation energy U too low. So a hole was also relaxed in HSE06 directly, with the metals pushed back from one O near the defect, and the spin set there. It began from r²SCAN's lowest minimum, or from the form with no hole, and r²SCAN's starts may include its result. In \"HSE06, relaxed\", levels and comparisons between sites take the lower of the two forms, unless that hole went over 4.2 Å away. Where it's over 0.1 eV the lower, those comparisons leave out the other methods' values that involve this charge, as a film's means always do. They leave out those values in every method where HSE06's hole didn't stay at the defect, and r²SCAN's lies over 0.2 eV above one that spread or went elsewhere. A hop moves the defect by over 1.5 Å, or changes which anions are bonded to each other. It keeps its charge all the way, and in r²SCAN has a barrier back of at least 0.15 eV. Ways on which the charge leaves for a band weren't aimed at, and don't count. An oxide ion often moves by pushing on the next, so any O within 3 Å of it may make that move. But where the spare's own place moves no more than 1.5 Å, it's called a rearrangement, and isn't ranked among the ion's hops. A peroxide's paths were searched without spin, so a lower one on which its two holes part would be missed. A hop's barrier is r²SCAN's highest saddle over the start, with no zero-point energy or correction for images. Where it has several, those within 0.1 eV of that one were tested too, and some lower ones, as where its prefactor is large. So was every saddle at which a peroxide's bond is over 1.6 Å long, or shared with a third O, as the hybrids raise those. Its rate adds the waiting time over any of them that lengthens the wait by a quarter or more in some method. An untested one may still be the slowest. A rate is along that one way, and counts no time in any minimum but the start. A hop's end may fall further. A single hop may be undone, so these aren't the activation energies of diffusion. Climbing-image nudged elastic bands (NEBs) ran towards the likeliest neighbouring minima. A saddle was sought at each hump, and any that converged was relaxed down both sides, until saddles, or NEBs with no hump, joined the two ends, or a few rounds had run. The lowest hops found are given, with each sort of end in turn. Rates are from harmonic transition-state theory with quantum modes and no thermal expansion, times Skodje and Truhlar's tunnelling factor for a parabolic barrier. A prefactor is one saddle's rate divided by exp(−barrier/kT), so it includes the zero-point energy, which the barrier leaves out. Every method's rate has r²SCAN's prefactor, in which any other mode within 15 cm⁻¹ of zero counts as 15. The modes are the whole cell's, at the lower cutoff. Structures and charges are r²SCAN's. A way that was still unjoined after a few rounds of NEBs was dropped, unless those put it under every joined hop, in which case more were run. In, Ga and Zn count as bonded to O, F or N within 2.65, 2.35 and 2.5 Å, and to Cl within 0.35 more. Two anions are bonded within 2.1 Å, or 2.3 with Cl. A metal's count of O leaves out an added O₂. Its bond to O is broken or made if it passes that length by 0.15 Å on both sides.", "film's_making": "The film is modelled by 8 cubic, periodic and stoichiometric cells of 180 atoms, with no surface and no hydrogen of their own. A learned potential cooled each from a melt, at 10 K/ps from 1,900 to 700 K, at no pressure. r²SCAN relaxed the cells to zero pressure, though a cube keeps a shear stress of about 1 GPa, and aged them: it put a vacancy (neutral, and +2) or a proton at each O, or a hydride beside each metal atom, relaxed, undid that and relaxed again, and kept any form that was over 0.04 eV lower with no O–O or metal–metal bond. A wider search can still find lower ones. A sputtered or ALD film isn't made so, and its structure may differ.", "known_errors": "At 14 sites of seven such defects in two compositions, r²SCAN's search was repeated with about twice the starts and paths. Two, of F and Cl in an O's place, found lower starts and hadn't ended. Of the others' 14 lowest barriers, eight stayed within 0.05 eV, and six fell, by 3 to 23%, so a lower hop is often missed. Converged again in cells four times as large, in r²SCAN at the lower cutoff, 13 barriers moved by 0.06 eV (root mean square; 4% of their mean), and one of them by about 20%. Another, which moves 26 atoms, didn't converge there. At the same structures, 94 r²SCAN barriers, none of them O₂'s, differed in VASP by 0.05 eV (root mean square; 4% of their mean), and the oxide ion's by 9%. Against the RPA at the same structures, 131 barriers of F, Cl, N₂ and the oxide ion differed by 8% in r²SCAN, 4% in HSE06, 5% in DD-PBE0 and 14% in HISS (root mean squares, over their mean of 1.3 eV). But 31 of a peroxide were on average 5% under the RPA's in r²SCAN, and 28% over it in HSE06, 33% in DD-PBE0 and 55% in HISS. These defects' prefactors weren't tested, and nor was the harmonic approximation.", "lab_check": "We know of no measured barrier or rate that is surely this defect's, so these values are unchecked.", "cell": {"atoms": "In54 Ga18 O108", "side_Å": 13.26, "film's_density_g/cm³": 6.51}, "site": "cell 4, site 122, an O that was chosen at random, apart from its cell's others", "charges": [{"charge": "−2", "start": {"it_is": "an oxide ion", "its_anions": [{"atom": "O", "its_metals_(and_how_many_O_each_has)": "Ga at 2.11 Å (5 O), In at 2.14 Å (5 O), In at 2.18 Å (6 O), In at 2.22 Å (5 O)", "Bader_charge_e": -1.32}]}, "other_charges'_lowest_forms,_with_electrons_at_the_conduction_edge": {"0": {"away_Å": 2.0, "over_this_start,_with_that_move_but_no_barrier_eV": {"r²SCAN": 1.41, "HSE06": 1.64, "DD-PBE0": 2.29, "HISS": 2.63, "HSE06, relaxed": 1.67}}, "−1": {"away_Å": 0.1, "over_this_start,_with_that_move_but_no_barrier_eV": {"r²SCAN": 0.67, "HSE06": 1.02, "DD-PBE0": 1.35, "HISS": 1.58, "HSE06, relaxed": 1.05}}}, "search": "64 relaxations at neighbouring places, 36 NEBs and 34 saddles, some of which may be the same", "hops": [{"hop": "the spare oxide ion moves on", "the_spare's_place_moves,_whichever_O_takes_it,_by_Å": 2.22, "saddles_on_the_way": 1, "film's_change": {"furthest_move": "O by 2.22 Å", "move_over_0.5_Å": "3 O", "bonds_broken": "2 In–O", "bonds_made": "1 In–O and 2 Ga–O"}, "saddle": {"its_unstable_mode_moves_most": "O", "moving_O's_metals": "Ga at 1.91 Å (5 O), Ga at 1.93 Å (5 O), In at 2.05 Å (5 O)", "atoms_within_3.5_Å_of_the_moving_O_xyz": "O 0.00 0.00 0.00; Ga 1.89 0.01 -0.22; Ga -0.53 1.78 -0.53; In -0.35 -2.02 0.00; O 1.26 1.68 -1.15; O -1.44 1.74 1.15; O 1.71 -1.92 0.02; Ga -1.97 0.14 1.92; O -2.03 -1.51 1.14; O -1.93 1.26 -1.74; O 2.80 0.55 1.27; O -1.41 -2.12 -1.82; In -1.65 -0.43 -2.88", "imaginary_wavenumber_cm⁻¹": 103}, "end": {"it_is": "an oxide ion", "its_anions": [{"atom": "O", "its_metals_(and_how_many_O_each_has)": "Ga at 2.03 Å (5 O), Ga at 2.05 Å (5 O), Ga at 2.12 Å (5 O), In at 2.13 Å (5 O)", "Bader_charge_e": -1.34}]}, "end_over_the_start_eV": {"r²SCAN": 0.46, "HSE06": 0.56, "DD-PBE0": 0.57, "HISS": 0.79, "HSE06, relaxed": 0.55}, "barrier_eV": {"r²SCAN": 0.72, "HSE06": 0.72, "DD-PBE0": 0.73, "HISS": 0.8, "HSE06, relaxed": 0.72}, "barrier's_range_across_methods": {"eV": 0.08, "percent_of_their_mean": 11}, "zero-point_change_eV": 0.0, "rates": {"100 °C": {"prefactor_THz": 3.7, "log10_of_the_rate_per_second": {"r²SCAN": 2.9, "HSE06": 2.8, "DD-PBE0": 2.8, "HISS": 1.8, "HSE06, relaxed": 2.8}, "range_in_decades": 1.1}, "250 °C": {"prefactor_THz": 3.8, "log10_of_the_rate_per_second": {"r²SCAN": 5.7, "HSE06": 5.6, "DD-PBE0": 5.6, "HISS": 4.9, "HSE06, relaxed": 5.6}, "range_in_decades": 0.8}, "400 °C": {"prefactor_THz": 3.8, "log10_of_the_rate_per_second": {"r²SCAN": 7.2, "HSE06": 7.2, "DD-PBE0": 7.1, "HISS": 6.6, "HSE06, relaxed": 7.2}, "range_in_decades": 0.6}}, "notes": ["In HISS there is little or no barrier back, so the end wouldn't last."]}, {"hop": "the spare oxide ion moves on", "the_spare's_place_moves,_whichever_O_takes_it,_by_Å": 4.22, "saddles_on_the_way": 5, "film's_change": {"furthest_move": "O by 1.50 Å", "move_over_0.5_Å": "10 O and 4 In", "bonds_broken": "9 In–O and 3 Ga–O", "bonds_made": "9 In–O and 3 Ga–O"}, "saddle": {"its_unstable_mode_moves_most": "O", "moving_O's_metals": "Ga at 1.80 Å (4 O), Ga at 1.84 Å (5 O)", "atoms_within_3.5_Å_of_the_moving_O_xyz": "O 0.00 0.00 0.00; Ga -1.27 -0.84 0.96; Ga -0.01 0.62 -1.73; O 1.27 -0.91 -2.31; O -1.33 -2.48 0.03; O -1.45 1.32 2.04; O 1.42 1.78 -1.92; O -1.24 2.11 -1.71; In 0.27 -2.71 -1.25; In -2.52 1.70 0.11; O -1.45 -0.15 -2.71; O -0.93 -1.34 2.69; O -3.08 -0.35 0.65; Ga 2.76 -1.11 -1.18; O 1.78 2.78 0.92", "imaginary_wavenumber_cm⁻¹": 77}, "end": {"it_is": "an oxide ion", "its_anions": [{"atom": "O", "its_metals_(and_how_many_O_each_has)": "Ga at 1.92 Å (5 O), In at 2.22 Å (6 O), In at 2.24 Å (6 O), In at 2.32 Å (6 O)", "Bader_charge_e": -1.3}]}, "end_over_the_start_eV": {"r²SCAN": 0.67, "HSE06": 0.87, "DD-PBE0": 0.88, "HISS": 1.09, "HSE06, relaxed": 0.86}, "barrier_eV": {"r²SCAN": 0.93, "HSE06": 1.16, "DD-PBE0": 1.17, "HISS": 1.42, "HSE06, relaxed": 1.15}, "barrier's_range_across_methods": {"eV": 0.49, "percent_of_their_mean": 42}, "zero-point_change_eV": -0.09, "rates": {"100 °C": {"prefactor_THz": 440.0, "log10_of_the_rate_per_second": {"r²SCAN": 2.1, "HSE06": -1.0, "DD-PBE0": -1.2, "HISS": -4.5, "HSE06, relaxed": -0.9}, "range_in_decades": 6.6}, "250 °C": {"prefactor_THz": 340.0, "log10_of_the_rate_per_second": {"r²SCAN": 5.6, "HSE06": 3.3, "DD-PBE0": 3.3, "HISS": 0.9, "HSE06, relaxed": 3.4}, "range_in_decades": 4.7}, "400 °C": {"prefactor_THz": 300.0, "log10_of_the_rate_per_second": {"r²SCAN": 7.5, "HSE06": 5.8, "DD-PBE0": 5.7, "HISS": 3.9, "HSE06, relaxed": 5.9}, "range_in_decades": 3.7}}, "notes": ["Much of the cell rearranges on the way, so its barrier and prefactor may depend strongly on the cell's size."]}], "barriers_of_the_other_hops_that_were_found,_in_r²SCAN_at_the_lower_cutoff_eV": [1.14, 1.24, 1.89], "notes": ["While its hops were searched, it settled 0.14 eV under the first search's lowest form, in r²SCAN, and they start from there.", "In r²SCAN, another charge's lowest form lies under the top of every hop that was found, so it may sooner change its charge. Doing so in place may take more."]}, {"charge": "0", "start": {"it_is": "a peroxide ion", "bonds": ["O–O at 1.461 Å"], "its_anions": [{"atom": "O", "its_metals_(and_how_many_O_each_has)": "In at 2.11 Å (4 O), In at 2.13 Å (6 O)", "Bader_charge_e": -0.68}, {"atom": "O", "its_metals_(and_how_many_O_each_has)": "In at 2.12 Å (6 O), Ga at 2.14 Å (6 O)", "Bader_charge_e": -0.71}]}, "other_charges'_lowest_forms,_with_electrons_at_the_conduction_edge": {"−1": {"away_Å": 2.0, "over_this_start,_with_that_move_but_no_barrier_eV": {"r²SCAN": -0.74, "HSE06": -0.62, "DD-PBE0": -0.94, "HISS": -1.05, "HSE06, relaxed": -0.62}}, "−2": {"away_Å": 2.0, "over_this_start,_with_that_move_but_no_barrier_eV": {"r²SCAN": -1.41, "HSE06": -1.64, "DD-PBE0": -2.29, "HISS": -2.63, "HSE06, relaxed": -1.67}}}, "search": "36 relaxations at neighbouring places, 20 NEBs and 21 saddles, some of which may be the same", "hops": [{"hop": "the O–O bond passes to another pair of O", "saddles_on_the_way": 4, "film's_change": {"furthest_move": "O by 2.36 Å", "move_over_0.5_Å": "4 O and 1 In", "bonds_broken": "3 In–O and 2 Ga–O", "bonds_made": "3 In–O and 2 Ga–O"}, "saddle": {"its_unstable_mode_moves_most": "O", "bonds": ["O–O at 1.957 Å", "O–O at 1.916 Å"], "its_anions": [{"atom": "O", "its_metals_(and_how_many_O_each_has)": "In at 2.10 Å (4 O), In at 2.19 Å (6 O), In at 2.28 Å (7 O)", "Bader_charge_e": -1.07}, {"atom": "O", "its_metals_(and_how_many_O_each_has)": "Ga at 1.91 Å (5 O), Ga at 2.00 Å (5 O), In at 2.13 Å (5 O)", "Bader_charge_e": -1.05}, {"atom": "O", "its_metals_(and_how_many_O_each_has)": "Ga at 2.02 Å (5 O), In at 2.23 Å (7 O)", "Bader_charge_e": -0.67}], "moving_O's_metals": "Ga at 2.02 Å (5 O), In at 2.23 Å (7 O)", "atoms_within_3.5_Å_of_the_moving_O_xyz": "O 0.00 0.00 0.00; O -1.14 0.28 -1.52; O 1.30 -0.60 1.33; Ga -0.14 -1.36 -1.49; In 1.64 1.45 0.39; In -2.63 0.58 -0.02; O 0.44 2.52 -1.20; O -0.57 -2.76 -0.34; O 1.69 -1.41 -1.81; O -2.19 0.03 1.91; In 0.43 -2.59 1.57; O 0.62 2.76 1.62; Ga -0.59 1.86 -2.62; O 3.14 0.62 -0.76", "imaginary_wavenumber_cm⁻¹": 296}, "end": {"it_is": "a peroxide ion", "bonds": ["O–O at 1.472 Å"], "its_anions": [{"atom": "O", "its_metals_(and_how_many_O_each_has)": "Ga at 1.86 Å (4 O), In at 2.23 Å (5 O)", "Bader_charge_e": -0.74}, {"atom": "O", "its_metals_(and_how_many_O_each_has)": "Ga at 1.99 Å (5 O), In at 2.21 Å (6 O)", "Bader_charge_e": -0.7}]}, "end_over_the_start_eV": {"r²SCAN": 0.32, "HSE06": 0.46, "DD-PBE0": 0.47, "HISS": 0.57, "HSE06, relaxed": 0.45}, "barrier_eV": {"r²SCAN": 0.99, "HSE06": 1.47, "DD-PBE0": 1.49, "HISS": 1.85, "HSE06, relaxed": 1.48}, "barrier's_range_across_methods": {"eV": 0.87, "percent_of_their_mean": 60}, "zero-point_change_eV": -0.07, "rates": {"100 °C": {"prefactor_THz": 580.0, "log10_of_the_rate_per_second": {"r²SCAN": 1.5, "HSE06": -5.0, "DD-PBE0": -5.3, "HISS": -10.3, "HSE06, relaxed": -5.2}, "range_in_decades": 11.7}, "250 °C": {"prefactor_THz": 430.0, "log10_of_the_rate_per_second": {"r²SCAN": 5.1, "HSE06": 0.5, "DD-PBE0": 0.3, "HISS": -3.2, "HSE06, relaxed": 0.4}, "range_in_decades": 8.4}, "400 °C": {"prefactor_THz": 370.0, "log10_of_the_rate_per_second": {"r²SCAN": 7.2, "HSE06": 3.6, "DD-PBE0": 3.4, "HISS": 0.7, "HSE06, relaxed": 3.5}, "range_in_decades": 6.5}}}], "barriers_of_the_other_hops_that_were_found,_in_r²SCAN_at_the_lower_cutoff_eV": [1.04, 1.06, 1.17, 1.46, 1.49, 1.96, 2.02], "notes": ["r²SCAN's search also met a minimum 0.47 eV under the start, with the defect 3.5 Å away and 4 of the atoms moved by over 0.5 Å.", "In r²SCAN, HSE06, DD-PBE0, HISS and relaxed HSE06, another charge's lowest form lies under the top of every hop that was found, so it may sooner change its charge in a film that has free electrons. Doing so in place may take more."]}], "note_on_the_runs": "A run of rough relaxations has up to four, with the time of all and the steps of the longest.", "run_times": ["rough r²SCAN relaxations of a search, in our DFT code, 27 runs (181 atoms): 535 to 2,176 s each on 4 vCPUs (AMD EPYC, AMD EPYC 9755, Intel Xeon).", "rough r²SCAN bands, with their saddles and descents, in our DFT code, 56 runs (181 atoms): 193 to 6,051 s each on 4 vCPUs (AMD EPYC, AMD EPYC 9755, Intel Xeon).", "r²SCAN saddle search and single point, in our DFT code, 3 runs (181 atoms): 405 to 832 s each on 8 vCPUs (AMD EPYC, AMD EPYC 9755, Intel Xeon).", "single points in HSE06, DD-PBE0, HISS, with the search for lower states, in our DFT code, 6 runs (181 atoms): 39 to 51 s each on one H100.", "HSE06 saddle search and single point, in our DFT code, 3 runs (181 atoms): 30 to 45 s each on one H100.", "r²SCAN relaxation and single point, in our DFT code, 3 runs (181 atoms): 453 to 723 s each on 8 vCPUs (Intel Xeon).", "HSE06 relaxation and single point, in our DFT code, 3 runs (181 atoms): 25 to 30 s each on one H100.", "the whole cell's rough r²SCAN force constants, by finite differences, in our DFT code, 7 runs (181 atoms): 213 to 337 s each on one H100.", "single points in r²SCAN, HSE06, DD-PBE0, HISS, with the search for lower states, in our DFT code, 3 runs (181 atoms): 40 to 76 s each on one H100."]}